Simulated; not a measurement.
{"property": "how strain changes a point defect's energies", "host": "4H-SiC", "formula": "SiC", "defect": "F on a site of C paired with P on a site of C", "symbol": "F_C–P_C", "method": "Plane-wave PAW DFT, in a supercell of 400 sites with one k-point at Γ, Gaussian smearing of 0.01 eV and no symmetry, at 0 K and without vibrations, dispersion or spin–orbit coupling. Each charge starts from its own lowest site, structure and spin, which a search of many sites, rebonded shapes and random moves had found in r²SCAN and HSE06, without strain and with an older build. HSE06 relaxed the atoms to 0.005 eV/Å without strain, and to 0.01 at each strain of the series. DD-r²SCAN and r²SCAN each moved the atoms again, without strain. Each method has its own lattice and elastic constants, and its cutoff's middle is 510 eV in HSE06, 570 eV in DD-r²SCAN and 570 eV in r²SCAN. DD-r²SCAN is a dielectric-dependent global hybrid on r²SCAN, whose 15.1% of exact exchange is the inverse of r²SCAN's optical permittivity. G₀W₀ gives only the slope of the host's gap, on r²SCAN's orbitals and lattice and among 6×6×2 k-points. Each relaxed cell was searched for lower electronic states, with an open shell's net spin held. A strained one starts from the unstrained structure and magnetic order, so another form may come lower under strain. Dipoles come from the stress less the perfect supercell's, averaged over the defect's own symmetry. Charged formation energies have Kumagai and Oba's correction, with r²SCAN's static permittivity and its slope in the strain. Their dipoles take the band edge's own slope, in place of the program's estimated offset.", "known_error": "Against measurements, and as a share of their mean size, HSE06 missed the volumes of 12 dopants in Si, Ge, GaAs and diamond by 20% on average, the pressure shifts of 16 levels in Si, Ge, GaAs and InP by 19%, and the traceless dipoles of 6 defects in Si and diamond by 26%, with every clear sign right. Most of those levels' shifts are largely the band's own. No other host was checked, and so no oxide or nitride.", "definitions": "Strain and stress are positive in tension. The conventional cell's a lies along x and its b in the plane of x and y, and tensors are listed as xx, yy, zz, yz, xz and xy. The elastic dipole is minus the formation energy's slope in the strain, with the atoms' chemical potentials fixed. The relaxation volume is that energy's slope in the pressure, where 1 Å³ is 6.24 meV/GPa. It's the crystal's change of volume at a fixed number of sites. An atom's listed neighbours are only its nearest, and may leave out bonds that are over about a tenth longer. A charged defect's values depend on where its electrons go, and have the Fermi level tied to the valence band's top unless they name the conduction band. Where a strain splits either edge, dipoles and slopes take its mean, while the series takes the highest valence state and the lowest conduction one. Under biaxial strain the crystal is a film on the named plane with a free face, and under uniaxial stress a bar along the named direction with free sides, both by linear elasticity. Slopes are for the printed orientation under each equivalent plane or direction. The series takes at each sign the one that lowers the energy most, as if the defect could turn. Each charge is oriented and turned by itself, so the difference of two charges' printed slopes needn't be a level's. The values hold only for the printed form and its copies under the host's symmetry. Any form on an unlike site or along an unlike bond (basal instead of along c, or the reverse) wasn't strained, though it can lie close in energy and have slopes of the other sign.", "notes": ["By the search it can also take the charge +4, at which it wasn't strained."], "host_crystal": {"space_group": "P6_3mc", "a_b_c_Å": {"HSE06": [3.073, 3.073, 10.056], "DD-r²SCAN": [3.069, 3.069, 10.048], "r²SCAN": [3.078, 3.078, 10.077]}, "volume_per_atom_Å3": {"HSE06": 10.28, "DD-r²SCAN": 10.25, "r²SCAN": 10.33}, "bulk_modulus_GPa": {"HSE06": 232, "DD-r²SCAN": 235, "r²SCAN": 227}, "elastic_constants_in_HSE06_GPa": {"C11": 528, "C12": 115, "C13": 57, "C33": 577, "C44": 171, "C66": 207}, "band_gap_eV": {"HSE06": 3.15, "DD-r²SCAN": 3.51, "r²SCAN": 2.61}, "gap_under_pressure_meV_per_GPa": {"HSE06": 2.3, "DD-r²SCAN": 3.0, "r²SCAN": 2.3, "G₀W₀": 4.4}, "dipole_to_add_per_unit_charge_for_the_conduction_band_in_HSE06_eV": [-2.6, -2.6, 6.8, 0.0, 0.0, 0.0]}, "states": [{"charge": 2, "net_spin_μB": 0, "structure_in_HSE06": {"point_group_within_0.1_Å": "1", "in_words": "One F lies between the sites, with 2 Si at 1.79 to 1.82 Å. One P has 4 Si at 2.16 to 2.23 Å, and lies 0.21 Å from a site of C, which in the perfect crystal has 4 neighbours at a mean 1.88 Å. A site of C, which in the perfect crystal has 4 neighbours at a mean 1.88 Å, is empty, with 1 Si at 1.80 Å, 1 Si at 1.95 Å and 2 Si at 2.16 to 2.23 Å from its middle. The host's other largest moves are Si by 0.53 Å and Si by 0.35 Å.", "nearest_atoms_Å": ["F 0.06 1.06 -0.34", "P -0.73 -1.78 0.17", "Si -1.12 1.76 0.81", "Si 1.10 -0.82 0.99", "Si 0.59 0.77 -2.06", "Si 2.31 1.47 0.92", "Si -2.59 -0.93 0.88", "Si -0.87 -1.93 -1.99", "Si -0.84 -3.87 0.87"]}, "Bader_charges_and_volumes_in_HSE06": "F -0.99 e and 10.1 Å³; P -2.05 e and 21.9 Å³; the perfect host's C -2.87 e and 16.3 Å³; the perfect host's Si +2.87 e and 4.3 Å³", "elastic_dipole_eV": {"HSE06": [29.6, 14.6, 20.6, -1.9, 4.9, -10.7], "DD-r²SCAN": [30.2, 14.6, 21.1, -2.0, 5.2, -11.1], "r²SCAN": [29.8, 14.8, 21.1, -1.9, 4.9, -10.8]}, "relaxation_volume_Å3": {"HSE06": 14.9, "DD-r²SCAN": 15.0, "r²SCAN": 15.5}, "relaxation_volume_with_the_Fermi_level_at_the_conduction_band_Å3": {"HSE06": 15.6, "DD-r²SCAN": 15.9, "r²SCAN": 16.2}, "slopes_of_the_formation_energy": {"meV_per_%_of_biaxial_strain": {"(0 0 1)": {"HSE06": -401, "DD-r²SCAN": -409, "r²SCAN": -410}}, "meV_per_%_of_strain_under_uniaxial_stress": {"[1 0 0]": {"HSE06": -250, "DD-r²SCAN": -257, "r²SCAN": -254}, "[1 1 0]": {"HSE06": -1, "DD-r²SCAN": 0, "r²SCAN": -7}, "[0 1 0]": {"HSE06": -226, "DD-r²SCAN": -232, "r²SCAN": -231}}}}, {"charge": 1, "net_spin_μB": 1, "structure_in_HSE06": {"point_group_within_0.04_Å": "1", "in_words": "One F has 1 Si at 1.62 Å, and lies 0.83 Å from a site of C, which in the perfect crystal has 4 neighbours at a mean 1.88 Å. One P has 4 Si at 2.16 to 2.24 Å, and lies 0.22 Å from a site of C, which in the perfect crystal has 4 neighbours at a mean 1.88 Å. The host's other largest moves are Si by 0.56 Å and Si by 0.47 Å. The largest moments, in μB, are 0.33 on Si.", "nearest_atoms_Å": ["F 0.55 1.33 -0.38", "P -0.55 -1.33 0.38", "Si 0.81 1.20 -1.97", "Si -2.40 -0.49 1.09", "Si -0.68 -1.48 -1.78", "Si -0.67 -3.42 1.07", "Si -0.84 2.12 1.16", "Si 1.25 -0.30 1.21"]}, "Bader_charges_and_volumes_in_HSE06": "F -0.97 e and 9.9 Å³; P -2.05 e and 21.9 Å³", "elastic_dipole_eV": {"HSE06": [22.8, 10.0, 39.0, 1.1, 0.0, -7.7], "DD-r²SCAN": [23.2, 9.8, 40.5, 1.2, 0.0, -8.0], "r²SCAN": [22.8, 10.0, 39.5, 1.0, 0.1, -7.7]}, "relaxation_volume_Å3": {"HSE06": 16.6, "DD-r²SCAN": 16.7, "r²SCAN": 17.1}, "relaxation_volume_with_the_Fermi_level_at_the_conduction_band_Å3": {"HSE06": 16.9, "DD-r²SCAN": 17.2, "r²SCAN": 17.5}, "slopes_of_the_formation_energy": {"meV_per_%_of_biaxial_strain": {"(0 0 1)": {"HSE06": -250, "DD-r²SCAN": -256, "r²SCAN": -259}}, "meV_per_%_of_strain_under_uniaxial_stress": {"[1 0 0]": {"HSE06": -176, "DD-r²SCAN": -183, "r²SCAN": -180}, "[1 1 0]": {"HSE06": 20, "DD-r²SCAN": 21, "r²SCAN": 15}, "[0 1 0]": {"HSE06": -141, "DD-r²SCAN": -145, "r²SCAN": -145}}}}, {"charge": 0, "net_spin_μB": 0, "structure_in_HSE06": {"point_group_within_0.1_Å": "1", "in_words": "One F has 1 Si at 1.59 Å, and lies 0.84 Å from a site of C, which in the perfect crystal has 4 neighbours at a mean 1.88 Å. One P has 4 Si at 2.15 to 2.28 Å, and lies 0.20 Å from a site of C, which in the perfect crystal has 4 neighbours at a mean 1.88 Å. The host's other largest moves are Si by 0.64 Å and Si by 0.55 Å.", "nearest_atoms_Å": ["F 0.68 1.30 -0.43", "P -0.68 -1.30 0.43", "Si 0.72 1.22 -2.02", "Si -2.54 -0.46 1.12", "Si -0.81 -1.44 -1.73", "Si 1.02 -0.04 1.25", "Si -0.81 -3.37 1.10"]}, "Bader_charges_and_volumes_in_HSE06": "F -0.96 e and 9.8 Å³; P -2.05 e and 21.6 Å³", "elastic_dipole_eV": {"HSE06": [22.1, 3.9, 47.1, 5.1, -2.0, -1.9], "DD-r²SCAN": [22.8, 3.4, 48.7, 5.6, -1.9, -1.5], "r²SCAN": [22.0, 4.0, 47.4, 4.9, -1.9, -1.9]}, "relaxation_volume_Å3": {"HSE06": 16.9, "DD-r²SCAN": 17.1, "r²SCAN": 17.4}, "slopes_of_the_formation_energy": {"meV_per_%_of_biaxial_strain": {"(0 0 1)": {"HSE06": -166, "DD-r²SCAN": -173, "r²SCAN": -176}}, "meV_per_%_of_strain_under_uniaxial_stress": {"[1 0 0]": {"HSE06": -175, "DD-r²SCAN": -185, "r²SCAN": -178}, "[1 1 0]": {"HSE06": 9, "DD-r²SCAN": 5, "r²SCAN": 3}, "[0 1 0]": {"HSE06": -30, "DD-r²SCAN": -27, "r²SCAN": -36}}}}], "levels": [{"transition": "(+2/+1)", "above_the_valence_band_eV": {"HSE06": 2.41, "DD-r²SCAN": 2.54, "r²SCAN": 1.96}, "growth_of_its_distance_from_the_valence_band_meV_per_GPa": {"HSE06": 10, "DD-r²SCAN": 11, "r²SCAN": 10}, "growth_of_its_distance_from_the_conduction_band_meV_per_GPa": {"HSE06": -8, "DD-r²SCAN": -8, "r²SCAN": -8}}, {"transition": "(+1/0)", "above_the_valence_band_eV": {"HSE06": 2.58, "DD-r²SCAN": 2.78, "r²SCAN": 2.21}, "growth_of_its_distance_from_the_valence_band_meV_per_GPa": {"HSE06": 2, "DD-r²SCAN": 2, "r²SCAN": 2}, "growth_of_its_distance_from_the_conduction_band_meV_per_GPa": {"HSE06": 0, "DD-r²SCAN": 1, "r²SCAN": 1}}], "agreement_of_the_methods": "Each of the defect's volumes and slopes has 3 methods. Of the 18 that aren't close to zero, they agree on every sign, and their range is a median 3% of the largest size. They agree on the order of the charges' volumes.", "series_in_HSE06": {"hydrostatic_pressure": {"volume_change_%": [-1.5, 0.0, 1.5], "pressure_GPa": [3.6, 0.0, -3.38], "band_gap_eV": [3.153, 3.146, 3.138], "charge_+2": {"change_in_formation_energy_meV": [327, 0, -321], "the_same_at_the_conduction_band_meV": [341, 0, -337], "mean_distance_from_F_to_its_2_nearest_Si_Å": [1.799, 1.806, 1.814], "mean_distance_from_P_to_its_4_nearest_Si_Å": [2.183, 2.193, 2.202]}, "charge_+1": {"change_in_formation_energy_meV": [362, 0, -359], "the_same_at_the_conduction_band_meV": [369, 0, -367], "mean_distance_from_F_to_its_1_nearest_Si_Å": [1.621, 1.62, 1.619], "mean_distance_from_P_to_its_4_nearest_Si_Å": [2.183, 2.194, 2.204]}, "charge_0": {"change_in_formation_energy_meV": [368, 0, -366], "mean_distance_from_F_to_its_1_nearest_Si_Å": [1.593, 1.594, 1.594], "mean_distance_from_P_to_its_4_nearest_Si_Å": [2.183, 2.194, 2.204]}, "(+2/+1)_above_the_valence_band_eV": [2.449, 2.414, 2.377], "(+1/0)_above_the_valence_band_eV": [2.588, 2.581, 2.574]}, "biaxial_strain_on_(0 0 1)": {"strain_%": [-2.0, -1.0, 0.0, 1.0, 2.0], "stress_GPa": [-13.7, -6.58, 0.0, 6.06, 11.62], "volume_change_per_unit_strain": 1.8, "band_gap_eV": [2.986, 3.073, 3.146, 3.145, 3.042], "rise_of_the_valence_top_beyond_its_mean_slope_meV": [13, 3, 0, 64, 161], "charge_+2": {"change_in_formation_energy_meV": [790, 400, 0, -285, -517], "the_same_at_the_conduction_band_meV": [470, 253, 0, -287, -725], "mean_distance_from_F_to_its_2_nearest_Si_Å": [1.802, 1.802, 1.806, 1.813, 1.823], "mean_distance_from_P_to_its_4_nearest_Si_Å": [2.169, 2.181, 2.193, 2.205, 2.216]}, "charge_+1": {"change_in_formation_energy_meV": [458, 240, 0, -200, -392], "the_same_at_the_conduction_band_meV": [298, 167, 0, -201, -496], "mean_distance_from_F_to_its_1_nearest_Si_Å": [1.611, 1.615, 1.62, 1.624, 1.63], "mean_distance_from_P_to_its_4_nearest_Si_Å": [2.168, 2.181, 2.194, 2.206, 2.219]}, "charge_0": {"change_in_formation_energy_meV": [290, 156, 0, -176, -374], "mean_distance_from_F_to_its_1_nearest_Si_Å": [1.593, 1.594, 1.594, 1.594, 1.594], "mean_distance_from_P_to_its_4_nearest_Si_Å": [2.168, 2.181, 2.194, 2.207, 2.22]}, "(+2/+1)_above_the_valence_band_eV": [2.083, 2.255, 2.414, 2.499, 2.539], "(+1/0)_above_the_valence_band_eV": [2.414, 2.497, 2.581, 2.605, 2.6]}, "uniaxial_stress_along_[1 0 0]_unless_another_is_named": {"strain_%": [-1.0, 0.0, 1.0], "stress_GPa": [-5.12, 0.0, 4.87], "volume_change_per_unit_strain": 0.71, "band_gap_eV": [3.04, 3.146, 3.069], "rise_of_the_valence_top_beyond_its_mean_slope_meV": [55, 0, 50], "charge_+2": {"direction": ["[1 1 0]", null, "[1 0 0]"], "change_in_formation_energy_meV": [105, 0, -155], "the_same_at_the_conduction_band_meV": [-107, 0, -309], "mean_distance_from_F_to_its_2_nearest_Si_Å": [1.806, 1.806, 1.81], "mean_distance_from_P_to_its_4_nearest_Si_Å": [2.189, 2.193, 2.199]}, "charge_+1": {"direction": ["[1 1 0]", null, "[1 0 0]"], "change_in_formation_energy_meV": [29, 0, -136], "the_same_at_the_conduction_band_meV": [-77, 0, -213], "mean_distance_from_F_to_its_1_nearest_Si_Å": [1.619, 1.62, 1.621], "mean_distance_from_P_to_its_4_nearest_Si_Å": [2.188, 2.194, 2.199]}, "charge_0": {"direction": ["[1 1 0]", null, "[1 0 0]"], "change_in_formation_energy_meV": [-19, 0, -181], "mean_distance_from_F_to_its_1_nearest_Si_Å": [1.592, 1.594, 1.593], "mean_distance_from_P_to_its_4_nearest_Si_Å": [2.188, 2.194, 2.198]}, "(+2/+1)_above_the_valence_band_eV": [2.338, 2.414, 2.433], "(+1/0)_above_the_valence_band_eV": [2.534, 2.581, 2.536]}}, "run_times": ["HSE06 relaxation and search for lower states of the perfect supercell, in the DFT code (400 atoms): 40 s on one H200.", "HSE06 relaxation and search for lower states, in the DFT code, 3 runs (400 atoms): 1,297 to 1,618 s each on 32 vCPUs (AMD EPYC 9755).", "HSE06 relaxations and searches for lower states under strain of the perfect supercell, in the DFT code, 2 runs (400 atoms): 72 to 78 s each on one H200.", "HSE06 relaxations and searches for lower states under strain of the perfect supercell, in the DFT code, 2 runs (400 atoms): 73 to 140 s each on one H100.", "HSE06 relaxations and searches for lower states under strain, in the DFT code, 3 runs (400 atoms): 6,422 to 16,039 s each on 32 vCPUs (AMD EPYC, Intel Xeon).", "DD-r²SCAN relaxation and search for lower states of the perfect supercell, in the DFT code (400 atoms): 55 s on one H200.", "DD-r²SCAN relaxation and search for lower states, in the DFT code, 3 runs (400 atoms): 57 to 64 s each on one H100.", "r²SCAN relaxation and search for lower states of the perfect supercell, in the DFT code (400 atoms): 135 s on 16 vCPUs (AMD EPYC).", "r²SCAN relaxation and search for lower states, in the DFT code, 3 runs (400 atoms): 173 to 694 s each on 16 vCPUs (AMD EPYC, Intel Xeon)."]}